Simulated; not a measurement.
{"formula": "Rb2AsH", "space_group": "Cmcm", "property": "band gap", "method": {"name": "HSE06, without phonons or spin–orbit coupling, but for the values that name the coupling", "program": "dft", "known_error": "In our tests on 150 semiconductors to which it gave 1 to 4 eV, HSE06 missed the measured gap by 0.3 eV on average, and was up to about 1 eV too narrow in ionic ones."}, "notes": ["Coordinates of k are in the reciprocal axes of the conventional cell."], "structure": {"cell": {"a": 8.435, "b": 7.905, "c": 8.433}, "sites": [["Rb", "8e", 0.2493, 0, 0], ["As", "4c", 0, 0.2528, 0.25], ["H", "4c", 0, 0.0576, 0.25]], "relaxed_in": "r²SCAN+rVV10", "starting_structure": "a guess, made by putting other elements into another crystal's structure, and relaxing or resizing it with learned potentials"}, "values": {"band_gap_eV": 1.64, "gap_type": "direct", "valence_top_at": "Γ", "conduction_bottom_at": "Γ", "least_direct_gap_eV": 1.64, "band_gap_with_spin_orbit_eV": 1.64}, "ground_state": {"method": "r²SCAN+rVV10", "program": "dft", "energy_above_hull_meV_per_atom": 0, "band_gap_eV": 1.15, "magnetic_order": "none"}, "notes_on_the_results": {"notes": ["The valence bands are as high at the zone-boundary point k = (1, 0, 0), to within 0.01 eV.", "Spin–orbit coupling doesn't change the gap in r²SCAN on this structure, and so is taken not to change HSE06's."]}, "run_times": {"this_property": ["HSE06 single point (8 atoms, 64 k-points): 9 s on 16 vCPUs (AMD EPYC).", "r²SCAN single point, 2 runs (8 atoms): 4 s (32 k-points) and 10 s (150 k-points) on 4 vCPUs.", "r²SCAN single point with band energies, 2 runs (8 atoms, 32 k-points): 7 s (bands at 8 k-points) and 14 s (bands at 58 k-points) on 4 vCPUs (Intel Xeon).", "r²SCAN+SOC single point with band energies (8 atoms, 32 k-points, with a search for the band edges over many further k-points): 5 s on 16 vCPUs (AMD EPYC).", "Together these used 6.1 vCPU-minutes.", "Of these, the runs added for a study of the band edges with spin–orbit coupling (methods run: r²SCAN, r²SCAN+SOC) used 3.7 vCPU-minutes.", "A calculation may also rest on runs that weren't added for it."]}}